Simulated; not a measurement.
{"material": "R32 Ni₃Se₂(10-11) on P6₃/mmc WSe₂(0001)", "family": "metals on semiconductors and insulators", "design": {"substrate": "WSe2", "film": "Ni3Se2", "fit": 1}, "method": "One abrupt interface between two stoichiometric slabs in vacuum, at 0 K, with the film strained to the substrate. Each crystal was relaxed beforehand in r²SCAN+rVV10 in VASP. The learned potential PET-MAD ranked its faces and endings, and with D3 chose the arrangement, and but for a ferromagnet set the film's thinning and inner displacements and each slab's far face, which DFT holds as they are. r²SCAN+rVV10 in our DFT code (PAW, 480 eV, dipole correction) relaxed up to 6 Å on each side of the interface, and the same atoms of each slab alone, for up to three pairs of endings. The values are those of the pair with the highest work of separation less what its two cuts cost in the potential. Band edges are those of the unstrained bulk crystals in HSE06, plus any spin–orbit shift from r²SCAN in VASP, lined up by the atoms' potentials in each slab's middle, and followed to the interface along any field there.", "check_against_measurements": {"summary": "The barriers were compared with published measurements on 249 pairs, whatever face was measured and with a pair's two barriers related by its measured gap, and were 0.45 eV off for electrons and 0.53 for holes (root mean square), with the largest misses on wide gaps. Their differences between two substrates under one metal beat predicting none, though for electrons only narrowly without the gaps of over 5 eV, but those between two metals on one substrate didn't: they were 0.44 eV off against 0.38, though 70% of those measured at 0.2 eV or more had the right sign. The works were compared with those of 62 pairs, mostly from liquid drops on ceramics or glass and then raised by 28% (the median by which the solid metals' calculated surface energies exceed their liquids' measured surface tensions), and were 0.76 J/m² too high on average, most of all on nitrides, SiC and diamond, and their differences were worse than predicting none (1.04 against 0.54 J/m²). The dipole is unchecked. Where two metals' barriers were calculated to differ by 0.65 eV or more, the measured difference was typically a third of that, so a ranking of metals is the calculation's, and may not hold in real contacts. The 25 electron barriers that were calculated at 0.6 eV or less, with 1.5 eV or more for holes, were 0.5 eV too low on average. About a fifth of the library was added after this comparison: most of its magnets, ordered alloys and semimetals, every crystal of over 24 atoms, and those with Pr, Nd or a noble gas. Eleven electron barriers with those metals, seven of them Cr's, were then 0.77 eV off, or 0.43 without Cr on BN, which was 2.2 eV too low. Three more were stopped unfinished.", "properties": {"electron barrier": {"bar": "missed, with an error in a change of substrate of 0.63 eV, against a bar of 0.40 and 1.31 for predicting no change", "least_change_taken_as_resolved": "0.65 eV"}, "hole barrier": {"bar": "missed, with an error in a change of substrate of 0.80 eV, against a bar of 0.40 and 1.71 for predicting no change", "least_change_taken_as_resolved": "0.8 eV"}}, "failed": {"a barrier's change between two metals on one substrate": "an error of 0.44 eV, against a bar of 0.40 and 0.38 for predicting no change", "work of separation": "an error in a change of 1.04 J/m², against a bar of 0.45 and 0.54 for predicting no change"}}, "known_limit": "Against measurements of liquid metals on crystals with a gap, this method's works of separation did worse than predicting no change. They are those of ideal, clean faces, and can be many times the measured ones, above all on diamond, SiC and nitrides.", "warnings": ["Nothing tests whether the two crystals would react, or whether this interface could be grown. Other faces, endings or oxygen contents can give very different values."], "caution": "Some of these results are doubtful; see the notes after them.", "substrate": {"formula": "WSe2", "space_group": "P6_3/mmc", "lattice_lengths_A": [3.299, 3.299, 13.083], "face": "(0001)", "cells_in_the_ending": 1, "outer_planes_before_relaxing": "Se, W at 1.7 Å", "hse06_gap_eV": 1.42, "spin_orbit_coupling_included": true, "bare_ionisation_energy_eV": 5.12, "bare_electron_affinity_eV": 3.7}, "film": {"formula": "Ni3Se2", "space_group": "R32", "lattice_lengths_A": [5.96, 5.96, 7.173], "face": "(10-11)", "cells_in_the_ending": 1, "outer_planes_before_relaxing": "NiSe, Ni at 1.1 Å, NiSe at 2.1 Å", "bare_work_function_eV": 4.63}, "fit": "5 cells of Ni₃Se₂(10-11) on 9 of WSe₂(0001), with [10-1-2] along [1-100], in 84.8 Å² and 183 atoms; the film is strained by −0.4% and −3.0% in the plane and +1.8% along its normal", "values": {"electron_barrier_eV": 0.85, "hole_barrier_eV": 0.57, "work_of_separation_J_per_m2": 0.39, "shortest_distance_across_A": 3.19, "interface_dipole_eV": 0.07}, "standard_errors": {}, "definitions": {"electron_barrier_eV": "The substrate's conduction edge less the Fermi level.", "hole_barrier_eV": "The Fermi level less the substrate's valence edge.", "work_of_separation_J_per_m2": "The energy to part the interface into two relaxed slabs, with the film still strained.", "shortest_distance_across_A": "The shortest distance between an atom of the substrate and one of the film.", "interface_dipole_eV": "How far joining raises the film's levels against the substrate's, from where a common vacuum level puts them."}, "search": ["the learned potential PET-MAD, with D3's dispersion, relaxed 32 placings, and has a work of separation of 0.54 J/m² for this one", "WSe₂ ends, before relaxing and in one cell of its face, in Se, W at 1.7 Å", "Ni₃Se₂ ends, before relaxing and in one cell of its face, in NiSe, Ni at 1.1 Å, NiSe at 2.1 Å"], "other_endings": [], "bonding": "shortest distance across 3.19 Å (Ni–Se, the film's atom first); contacts within 1.17 times their covalent radii and 0.7 Å of both atoms' shortest: none", "structure": {"cell_A": [[0.0, 5.715, 0.0], [-14.847, -2.857, 0.0], [0.0, 0.0, 50.4]], "symbols": "Se W Se Se W Se Se W Se Se W Se Se W Se Se W Se Se W Se Se W Se Se W Se Se W Se Se W Se Se W Se Se W Se Se W Se Se W Se Se W Se Se W Se Se W Se Se W Se Se W Se Se W Se Se W Se Se W Se Se W Se Se W Se Se W Se Se W Se Se W Se Se W Se Se W Se Se W Se Se W Se Se W Se Se W Se Se W Se Se W Se Se Ni Ni Ni Se Se Ni Ni Ni Se Se Ni Ni Ni Se Se Ni Ni Ni Se Se Ni Ni Ni Se Se Ni Ni Ni Se Se Ni Ni Ni Se Se Ni Ni Ni Se Se Ni Ni Ni Se Se Ni Ni Ni Se Se Ni Ni Ni Se Se Ni Ni Ni Se Se Ni Ni Ni Se Se Ni Ni Ni Se Se Ni Ni Ni Se", "substrate_atoms": 108, "positions_from_the_learned_potential_A": [[-11.54, 0.95, 6.79], [-13.19, 1.9, 8.45], [-11.54, 0.95, 10.11], [-13.2, 1.9, 13.43], [-11.55, 0.95, 15.09], [-13.2, 1.9, 16.76], [-11.55, 0.95, 19.97], [-13.2, 1.9, 21.64], [-11.55, 0.95, 23.3], [-13.2, -0.0, 26.51], [-11.54, -0.96, 28.15], [-13.17, -0.01, 29.83], [-8.24, 0.95, 6.79], [-9.89, 1.9, 8.45], [-8.24, 0.95, 10.11], [-9.9, 1.9, 13.43], [-8.25, 0.95, 15.09], [-9.9, 1.9, 16.76], [-8.25, 0.95, 19.97], [-9.9, 1.9, 21.64], [-8.25, 0.95, 23.3], [-9.88, -0.01, 26.5], [-8.24, -0.95, 28.18], [-9.91, -0.01, 29.83], [-9.89, 3.8, 6.79], [-11.54, -0.96, 8.45], [-9.89, 3.8, 10.11], [-11.55, -0.95, 13.43], [-9.9, -1.9, 15.09], [-11.55, -0.95, 16.76], [-9.9, -1.9, 19.97], [-11.55, -0.95, 21.64], [-9.9, -1.9, 23.3], [-11.55, 2.84, 26.5], [-9.89, 1.89, 28.16], [-11.54, 2.84, 29.8], [-4.94, 0.95, 6.79], [-6.59, 1.9, 8.45], [-4.95, 0.95, 10.11], [-6.6, 1.9, 13.43], [-4.95, 0.95, 15.09], [-6.6, 1.9, 16.76], [-4.95, 0.95, 19.97], [-6.6, 1.9, 21.64], [-4.95, 0.95, 23.3], [-6.6, 0.0, 26.51], [-4.95, 4.75, 28.16], [-6.58, 0.0, 29.86], [-6.59, 3.8, 6.79], [-8.24, -0.96, 8.45], [-6.59, 3.8, 10.11], [-8.25, -0.95, 13.43], [-6.6, 3.81, 15.09], [-8.25, -0.95, 16.76], [-6.6, 3.81, 19.97], [-8.25, -0.95, 21.64], [-6.6, 3.81, 23.3], [-8.24, 2.86, 26.51], [-6.6, 1.9, 28.18], [-8.26, 2.87, 29.85], [-1.64, 0.95, 6.79], [-3.3, 1.9, 8.45], [-1.65, 0.95, 10.11], [-3.3, 1.9, 13.43], [-1.65, 0.95, 15.09], [-3.3, 1.9, 16.76], [-1.65, 0.95, 19.97], [-3.3, 1.9, 21.64], [-1.65, 0.95, 23.3], [-3.29, -0.02, 26.5], [-1.64, 4.76, 28.18], [-3.31, -0.02, 29.81], [-3.29, 3.8, 6.79], [-4.95, 4.76, 8.45], [-3.3, 3.8, 10.11], [-4.95, 4.76, 13.43], [-3.3, 3.81, 15.09], [-4.95, 4.76, 16.76], [-3.3, 3.81, 19.97], [-4.95, 4.76, 21.64], [-3.3, 3.81, 23.3], [-4.95, 2.85, 26.5], [-3.29, 1.89, 28.15], [-4.93, 2.84, 29.81], [-13.19, -1.91, 6.79], [-14.84, -0.96, 8.45], [-13.19, -1.91, 10.11], [-0.0, 1.9, 13.43], [-13.2, -1.9, 15.09], [-0.0, 1.9, 16.76], [-13.2, -1.9, 19.97], [-0.0, 1.9, 21.64], [-13.2, -1.9, 23.3], [-14.84, -2.85, 26.51], [-13.21, 1.9, 28.17], [-0.01, 0.01, 29.86], [-14.84, 0.95, 6.79], [-1.65, 4.76, 8.45], [-14.84, 0.95, 10.11], [-1.65, 4.76, 13.43], [-0.0, 3.81, 15.09], [-1.65, 4.76, 16.76], [-0.0, 3.81, 19.97], [-1.65, 4.76, 21.64], [-0.0, 3.81, 23.3], [-1.64, 2.86, 26.51], [-14.84, -0.95, 28.18], [-1.66, 2.86, 29.84], [-14.56, -1.98, 43.61], [-0.54, 4.48, 43.29], [-1.19, 2.29, 42.43], [-12.22, 0.23, 41.32], [-14.51, 0.81, 41.29], [-14.49, -1.87, 39.24], [-0.37, 4.49, 39.21], [-1.16, 2.35, 38.15], [-12.25, 0.21, 37.09], [-14.49, 0.86, 37.04], [-14.49, -1.85, 34.99], [-0.36, 4.5, 34.96], [-1.17, 2.39, 33.9], [-0.43, 0.24, 32.88], [-14.54, 0.93, 32.79], [-5.65, 0.88, 43.61], [-6.48, -1.23, 43.29], [-7.13, 2.29, 42.43], [-3.32, 3.09, 41.32], [-5.6, 3.67, 41.29], [-5.58, 0.99, 39.24], [-6.31, 4.49, 39.21], [-7.09, 2.35, 38.15], [-3.34, 3.07, 37.09], [-5.58, 3.72, 37.04], [-5.59, 1.01, 34.98], [-6.3, 4.49, 34.96], [-7.1, 2.38, 33.87], [-6.4, 0.22, 32.86], [-5.61, 3.78, 32.79], [-2.68, 3.73, 43.61], [-3.51, 1.62, 43.29], [-4.16, -0.57, 42.43], [-0.35, 0.23, 41.32], [-2.63, 0.81, 41.29], [-2.61, 3.85, 39.24], [-3.34, 1.63, 39.21], [-4.13, -0.51, 38.15], [-0.37, 0.21, 37.09], [-2.61, 0.86, 37.05], [-2.62, 3.88, 35.01], [-3.33, 1.63, 34.99], [-4.13, -0.45, 33.87], [-3.42, 3.09, 32.96], [-2.63, 0.95, 32.79], [-11.59, 0.88, 43.61], [-12.42, -1.23, 43.29], [-13.07, 2.29, 42.43], [-9.26, 3.09, 41.32], [-11.54, -2.05, 41.29], [-11.52, 0.99, 39.24], [-12.25, -1.22, 39.21], [-13.03, 2.35, 38.15], [-9.28, 3.07, 37.09], [-11.52, -2.0, 37.05], [-11.53, 1.01, 34.99], [-12.23, -1.23, 34.98], [-13.04, 2.39, 33.86], [-12.36, 0.21, 32.92], [-11.53, -1.92, 32.8], [-8.62, 3.73, 43.61], [-9.45, 1.62, 43.29], [-10.1, -0.57, 42.43], [-6.29, 0.23, 41.32], [-8.57, 0.81, 41.29], [-8.55, 3.85, 39.24], [-9.28, 1.63, 39.21], [-10.06, -0.51, 38.15], [-6.31, 0.21, 37.08], [-8.55, 0.86, 37.05], [-8.55, 3.87, 35.0], [-9.27, 1.64, 34.97], [-10.07, -0.46, 33.89], [-9.34, 3.1, 32.93], [-8.59, 0.94, 32.78]], "relaxed_positions_A": [[-11.54, 0.95, 6.79], [-13.19, 1.9, 8.45], [-11.54, 0.95, 10.11], [-13.2, 1.9, 13.43], [-11.55, 0.95, 15.09], [-13.2, 1.9, 16.76], [-11.55, 0.95, 19.97], [-13.2, 1.9, 21.64], [-11.55, 0.95, 23.3], [-13.2, -0.02, 26.5], [-11.54, -0.98, 28.16], [-13.18, -0.02, 29.83], [-8.24, 0.95, 6.79], [-9.89, 1.9, 8.45], [-8.24, 0.95, 10.11], [-9.9, 1.9, 13.43], [-8.25, 0.95, 15.09], [-9.9, 1.9, 16.76], [-8.25, 0.95, 19.97], [-9.9, 1.9, 21.64], [-8.25, 0.95, 23.3], [-9.89, -0.02, 26.51], [-8.24, -0.97, 28.18], [-9.91, -0.03, 29.84], [-9.89, 3.8, 6.79], [-11.54, -0.96, 8.45], [-9.89, 3.8, 10.11], [-11.55, -0.95, 13.43], [-9.9, -1.9, 15.09], [-11.55, -0.95, 16.76], [-9.9, -1.9, 19.97], [-11.55, -0.95, 21.64], [-9.9, -1.9, 23.3], [-11.55, 2.83, 26.5], [-9.89, 1.88, 28.17], [-11.55, 2.82, 29.81], [-4.94, 0.95, 6.79], [-6.59, 1.9, 8.45], [-4.95, 0.95, 10.11], [-6.6, 1.9, 13.43], [-4.95, 0.95, 15.09], [-6.6, 1.9, 16.76], [-4.95, 0.95, 19.97], [-6.6, 1.9, 21.64], [-4.95, 0.95, 23.3], [-6.6, -0.02, 26.51], [-4.95, 4.74, 28.16], [-6.59, -0.01, 29.85], [-6.59, 3.8, 6.79], [-8.24, -0.96, 8.45], [-6.59, 3.8, 10.11], [-8.25, -0.95, 13.43], [-6.6, 3.81, 15.09], [-8.25, -0.95, 16.76], [-6.6, 3.81, 19.97], [-8.25, -0.95, 21.64], [-6.6, 3.81, 23.3], [-8.25, 2.85, 26.51], [-6.6, 1.89, 28.17], [-8.25, 2.85, 29.85], [-1.64, 0.95, 6.79], [-3.3, 1.9, 8.45], [-1.65, 0.95, 10.11], [-3.3, 1.9, 13.43], [-1.65, 0.95, 15.09], [-3.3, 1.9, 16.76], [-1.65, 0.95, 19.97], [-3.3, 1.9, 21.64], [-1.65, 0.95, 23.3], [-3.29, -0.03, 26.51], [-1.64, 4.74, 28.18], [-3.31, -0.03, 29.82], [-3.29, 3.8, 6.79], [-4.95, 4.76, 8.45], [-3.3, 3.8, 10.11], [-4.95, 4.76, 13.43], [-3.3, 3.81, 15.09], [-4.95, 4.76, 16.76], [-3.3, 3.81, 19.97], [-4.95, 4.76, 21.64], [-3.3, 3.81, 23.3], [-4.95, 2.83, 26.5], [-3.29, 1.88, 28.16], [-4.94, 2.82, 29.82], [-13.19, -1.91, 6.79], [-14.84, -0.96, 8.45], [-13.19, -1.91, 10.11], [0.0, 1.9, 13.43], [-13.2, -1.9, 15.09], [0.0, 1.9, 16.76], [-13.2, -1.9, 19.97], [0.0, 1.9, 21.64], [-13.2, -1.9, 23.3], [-14.85, -2.87, 26.51], [-13.2, 1.88, 28.17], [0.0, -0.0, 29.85], [-14.84, 0.95, 6.79], [-1.65, 4.76, 8.45], [-14.84, 0.95, 10.11], [-1.65, 4.76, 13.43], [0.0, 3.81, 15.09], [-1.65, 4.76, 16.76], [0.0, 3.81, 19.97], [-1.65, 4.76, 21.64], [0.0, 3.81, 23.3], [-1.64, 2.84, 26.51], [-14.84, -0.97, 28.17], [-1.65, 2.84, 29.84], [-14.55, -1.99, 43.71], [-0.53, 4.47, 43.38], [-1.19, 2.28, 42.53], [-12.22, 0.22, 41.42], [-14.5, 0.8, 41.39], [-14.48, -1.88, 39.34], [-0.37, 4.48, 39.31], [-1.15, 2.34, 38.25], [-12.24, 0.21, 37.19], [-14.49, 0.86, 37.14], [-14.49, -1.83, 35.1], [-0.36, 4.52, 35.07], [-1.17, 2.41, 33.99], [-0.46, 0.25, 33.03], [-14.53, 0.96, 32.87], [-5.64, 0.87, 43.71], [-6.47, -1.24, 43.38], [-7.13, 2.28, 42.53], [-3.31, 3.08, 41.42], [-5.59, 3.66, 41.39], [-5.58, 0.98, 39.34], [-6.3, 4.48, 39.31], [-7.09, 2.34, 38.25], [-3.33, 3.07, 37.2], [-5.58, 3.71, 37.14], [-5.59, 1.03, 35.1], [-6.29, 4.51, 35.07], [-7.11, 2.41, 33.98], [-6.41, 0.24, 33.02], [-5.61, 3.82, 32.88], [-2.67, 3.72, 43.71], [-3.5, 1.61, 43.38], [-4.16, -0.58, 42.53], [-0.34, 0.22, 41.42], [-2.62, 0.8, 41.39], [-2.61, 3.84, 39.34], [-3.34, 1.62, 39.31], [-4.12, -0.52, 38.25], [-0.36, 0.21, 37.19], [-2.61, 0.86, 37.15], [-2.61, 3.9, 35.12], [-3.33, 1.65, 35.08], [-4.13, -0.43, 33.98], [-3.43, 3.11, 33.08], [-2.64, 0.98, 32.86], [-11.58, 0.87, 43.71], [-12.41, -1.24, 43.38], [-13.07, 2.28, 42.53], [-9.25, 3.08, 41.42], [-11.53, -2.06, 41.39], [-11.52, 0.98, 39.34], [-12.24, -1.23, 39.31], [-13.03, 2.34, 38.25], [-9.27, 3.07, 37.19], [-11.52, -2.0, 37.15], [-11.53, 1.04, 35.11], [-12.24, -1.2, 35.08], [-13.04, 2.42, 33.97], [-12.35, 0.25, 33.06], [-11.54, -1.88, 32.87], [-8.61, 3.72, 43.71], [-9.44, 1.61, 43.38], [-10.1, -0.58, 42.53], [-6.28, 0.22, 41.42], [-8.56, 0.8, 41.39], [-8.55, 3.84, 39.34], [-9.27, 1.62, 39.31], [-10.06, -0.52, 38.25], [-6.3, 0.21, 37.19], [-8.55, 0.86, 37.15], [-8.54, 3.89, 35.11], [-9.27, 1.66, 35.08], [-10.07, -0.44, 34.0], [-9.37, 3.11, 33.06], [-8.59, 0.97, 32.86]], "largest_force_eV_per_A": 0.019}, "notes_on_the_results": {"warnings": ["The interface has rearranged, moving an atom of Se in WSe₂ by 1.9 Å. The work includes that, and another search could end elsewhere."]}, "run_times": ["structure search with the learned potential PET-MAD and D3 (183 atoms): 167 s on 16 vCPUs (AMD EPYC).", "r²SCAN+rVV10 potentials and edges of a bulk crystal in our DFT code (6 atoms): 6 s on 16 vCPUs (AMD EPYC).", "HSE06 band edges of a bulk crystal in our DFT code (6 atoms): 15 s on 16 vCPUs (AMD EPYC).", "r²SCAN+rVV10 relaxation of a slab in our DFT code, 3 runs (75 to 183 atoms): 103 to 3,118 s each on 16 vCPUs (AMD EPYC, Intel Xeon).", "r²SCAN+rVV10 single point of a slab in our DFT code, 3 runs (75 to 183 atoms): 70 to 799 s each on 16 vCPUs (AMD EPYC)."]}